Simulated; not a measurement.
{"formula": "NaV2SbO8", "space_group": "C2/m", "property": "effective masses", "method": {"name": "r²SCAN without spin–orbit coupling or phonons, as the bare bands' conductivity masses, averaged over each edge's carriers at 300 K", "program": "The DFT code and BoltzTraP2 26.3.1", "known_error": "In our tests against HSE06 with spin–orbit coupling, r²SCAN's mean masses were 8% off for the electrons of 12 semiconductors and 13% off for the holes of nine, which were mostly too light."}, "notes": ["A carrier's mass is the harmonic mean over directions.", "The distance to the next band is the least at one k-point, among the states within 0.1 eV of the edge.", "Values are capped at 50 mₑ. A heavier mass is only rough, and the interpolation's noise can make it far too light.", "Coordinates of k are in the reciprocal axes of the conventional cell.", "The remaining notes are on the crystal's structure and ground state.", "In a chromate or an alkali metal's vanadate, the gap in r²SCAN can be too wide, as four were by 15 to 23% in our tests."], "values": {"electron_mass_mₑ": 2.6, "electron_masses_by_direction_mₑ": {"along b": 1.1, "normal to the bc plane": 5.9, "along c": 28}, "electron_density_of_states_mass_mₑ": 6.9, "effective_density_of_conduction_states_at_300_K_per_cm3": 4.6e+20, "conduction_bottom_at": "near k = (0.03, 0.6, −0.02)", "distance_to_the_next_conduction_band_eV": 0.6, "hole_mass_mₑ": 2.3, "hole_masses_by_direction_mₑ": {"along b": 1.4, "at 19° from [101]": 1.7, "at 6° from [10−1]": "over 50"}, "hole_density_of_states_mass_mₑ": 5.7, "effective_density_of_valence_states_at_300_K_per_cm3": 3.4e+20, "valence_top_at": "zone-boundary point k = (0, 0, 0.5)", "distance_to_the_next_valence_band_eV": 0.27}, "structure": {"cell": {"a": 8.608, "b": 5.671, "c": 6.893, "beta": 90.65}, "sites": [["Na", "2a", 0, 0, 0], ["V", "4i", 0.3602, 0, 0.2736], ["Sb", "2c", 0, 0, 0.5], ["O", "4i", 0.226, 0, 0.4564], ["O", "4i", 0.2772, 0, 0.0648], ["O", "8j", 0.026, 0.2397, 0.7056]], "relaxed_in": "r²SCAN", "starting_structure": "a guess, made by putting other elements into another crystal's structure, and relaxing or resizing it with learned potentials"}, "ground_state": {"method": "r²SCAN", "program": "dft", "energy_above_hull_meV_per_atom": 0, "magnetic_order": "none"}, "notes_on_the_results": {"notes": ["Holes, whose edge lies at the zone-boundary point k = (0, 0, 0.5): 1.44 mₑ along b, 1.69 at 19° from [101] and 120 at 6° from [10−1], with a harmonic mean of 2.32. Their density-of-states mass, with all bands and valleys, is 5.65 mₑ. At the edge's own wavevector, the next band lies 0.49 eV lower. Among the states within 0.1 eV of the edge, that vertical distance falls to about 0.27 eV."]}, "run_times": {"this_property": ["r²SCAN single point with band energies, 2 runs (12 atoms, 64 k-points): 13 s (bands at 1 k-point) and 18 s (bands at 93 k-points) on 4 vCPUs (Intel Xeon).", "r²SCAN single point with band energies, 4 runs (12 atoms, 64 k-points): from 8 s (bands at 262 k-points) to 20 s (bands at 320 k-points) on 16 vCPUs, summing to 50 s.", "BoltzTraP2, band interpolation and Boltzmann transport (12 atoms, 3 bands, 609 irreducible k-points): 8 s on 4 vCPUs (AMD EPYC).", "Together these used 16 vCPU-minutes."]}}